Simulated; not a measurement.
{"formula": "Ca(OH)I·4H2O", "space_group": "P-1", "property": "orbital make-up of the electronic states", "method": {"name": "r²SCAN+rVV10, with Löwdin's projections of the states", "program": "our DFT code", "known_error": "In our tests on 61 crystals, our DFT code and VASP agreed within 0.05 eV on a centre and 1 point on a share nine times in ten, but another choice of orbitals often changes a share by 10 to 60% of itself, and typically moves a centre by 0.1 eV, or by 0.3 for an early metal's d and 0.7 for a metal's p."}, "notes": ["Our DFT code projects the states on free atoms' orbitals, made orthogonal by Löwdin's method, and our own script averages over energy, so counts and shares are approximate.", "A shell's centre is the mean energy of the middle 80% of its filled states, over all its element's atoms, and its marks are the means around their 10% and 90% points. Its count includes its share of the bonds, so a formally empty shell has one too.", "What a shell has below the lowest energy that is counted, as in the 2s bands of N, O and F, is left out, so its count can be short.", "Energies are from the valence-band top, and states are counted down to −12 eV. A shell may have gaps between its marks, so its centre is a mean and needn't be a level. Weight in a distant band can pull a mark far out, and the centre too.", "The shares of the highest filled and the lowest empty state are means over any states that are degenerate with them. Those within 0.3 eV can differ, since a flatter band nearby can outweigh that state.", "The empty d shell of Ca is projected on for the shares, and not for the counts.", "The d shell of Ca is wide enough to take in part of the neighbours' states, so its weight in the filled states can be too high.", "These states are calculated without spin–orbit coupling, which would split I 5p.", "The remaining notes are on the crystal's structure and ground state.", "The gap in r²SCAN+rVV10 is typically 20 to 30% too narrow, by our tests.", "With spin–orbit coupling a gap in r²SCAN+rVV10 is usually too narrow, so it needn't be nearer the real one than the gap without."], "caution": "Some of these results are doubtful; see the notes after them.", "values": {"filled_shells": {"O 2p": {"electrons_per_atom": 5.1, "centre_eV": -5.18, "lower_mark_eV": -8.9, "upper_mark_eV": -2.5}, "H 1s": {"electrons_per_atom": 0.4, "centre_eV": -8.06, "lower_mark_eV": -9.4, "upper_mark_eV": -4.9}, "I 5p": {"electrons_per_atom": 5.6, "centre_eV": -1.11, "lower_mark_eV": -1.9, "upper_mark_eV": -0.3}}, "shares_within_0.3_eV_of_the_valence_band_top_percent": {"I 5p": 96, "O 2p": 2, "H 1s": 1, "the rest": 1}, "shares_within_0.3_eV_of_the_conduction_band_bottom_percent": {"H 1s": 40, "O 2p": 4, "I 5p": 1, "Ca 3d": 1, "the rest": 54}, "shares_of_the_highest_filled_state_percent": {"I 5p": 97, "O 2p": 2, "the rest": 1}, "shares_of_the_lowest_empty_state_percent": {"H 1s": 40, "O 2p": 3, "Ca 3d": 1, "the rest": 57}}, "structure": {"cell": {"a": 5.633, "b": 7.471, "c": 8.179, "alpha": 89.8, "beta": 86.31, "gamma": 72.42}, "sites": [["Ca", "2i", 0.1721, 0.2131, 0.4881], ["O", "2i", 0.1205, 0.9308, 0.6425], ["O", "2i", 0.1612, 0.5134, 0.6396], ["O", "2i", 0.1986, 0.6843, 0.322], ["O", "2i", 0.4612, 0.338, 0.3402], ["O", "2i", 0.4564, 0.9199, 0.3508], ["H", "2i", 0.0613, 0.9486, 0.7577], ["H", "2i", 0.1077, 0.5087, 0.7548], ["H", "2i", 0.1453, 0.6983, 0.2098], ["H", "2i", 0.2869, 0.8296, 0.645], ["H", "2i", 0.3029, 0.547, 0.3315], ["H", "2i", 0.311, 0.5582, 0.6444], ["H", "2i", 0.3636, 0.8263, 0.3396], ["H", "2i", 0.4486, 0.312, 0.2252], ["H", "2i", 0.4803, 0.0683, 0.7615], ["I", "2i", 0.1664, 0.2166, 0.0086]], "relaxed_in": "r²SCAN+rVV10", "starting_structure": "a guess, made by putting other elements into another crystal's structure, and relaxing or resizing it with learned potentials"}, "ground_state": {"method": "r²SCAN+rVV10", "program": "our DFT code", "energy_above_hull_meV_per_atom": 0, "magnetic_order": "none"}, "notes_on_the_results": {"notes": ["The rest of the states lies in shells that aren't named, such as most elements' outer s, or in no orbital, as between the atoms. At the conduction-band bottom it is so large that the named shells are a poor description. Most metals' empty p shells aren't projected on, so their neighbours' counts and shares take in part of that weight."]}, "run_times": {"this_property": ["Our DFT code, r²SCAN+rVV10 single point with density of states, 2 runs (32 atoms, 60 k-points, 616-point k-mesh for the density of states): 77 s to 1.7 min each on 16 vCPUs (Intel Xeon).", "Of these, the runs added for the analysis of the shells (methods run: r²SCAN+rVV10) used 21 vCPU-minutes.", "Of these, the runs added for the analysis of the band edges (methods run: r²SCAN+rVV10) used 27 vCPU-minutes.", "A calculation may also rest on runs that weren't added for it."]}}